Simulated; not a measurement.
{"material": "C2/m NbAs₂(001) on P-43n Ag₃PO₄(110)", "family": "metals on semiconductors and insulators", "design": {"substrate": "Ag3PO4", "film": "NbAs2", "fit": 1}, "method": "One abrupt interface between two stoichiometric slabs in vacuum, at 0 K, with the film strained to the substrate. Indices are on the axes of each space group's standard setting. Each crystal was relaxed beforehand in r²SCAN+rVV10 in VASP. The learned potential PET-MAD ranked its faces and endings, and with D3 chose the arrangement, and but for magnetic metals and some other magnets set the film's thinning and inner displacements and each slab's far face, which DFT holds as they are. r²SCAN+rVV10 in our DFT code (PAW, 480 eV, dipole correction) relaxed up to 6 Å on each side of the interface, and the same atoms of each slab alone, for up to three pairs of endings. The values are those of the pair with the highest work of separation less the cost of its two cuts, which is the potential's less what the bare slabs gain in DFT. Band edges are those of the unstrained bulk crystals in HSE06, plus any spin–orbit shift from r²SCAN in VASP, lined up by the atoms' potentials in each slab's middle, and followed to the interface along any field there.", "check_against_measurements": {"summary": "The barriers were compared with published measurements on 249 pairs, whatever face was measured and with a pair's two barriers related by its measured gap, and were 0.45 eV off for electrons and 0.53 for holes (root mean square), with the largest misses on wide gaps. Their differences between two substrates under one metal beat predicting none, though for electrons only narrowly without the gaps of over 5 eV, but those between two metals on one substrate didn't: they were 0.44 eV off against 0.38, though 70% of those measured at 0.2 eV or more had the right sign. The works were compared with those of 62 pairs, mostly from liquid drops on ceramics or glass and then raised by 28% (the median by which the solid metals' calculated surface energies exceed their liquids' measured surface tensions), and were 0.76 J/m² too high on average, most of all on nitrides, SiC and diamond, and their differences were worse than predicting none (1.04 against 0.54 J/m²). The dipole is unchecked. Where two metals' barriers were calculated to differ by 0.65 eV or more, the measured difference was typically a third of that, so a ranking of metals is the calculation's, and may not hold in real contacts. The 25 electron barriers that were calculated at 0.6 eV or less, with 1.5 eV or more for holes, were 0.5 eV too low on average. About a fifth of the library was added after this comparison: most of its magnets, ordered alloys and semimetals, every crystal of over 24 atoms, and those with Pr, Nd or a noble gas. Eleven electron barriers with those metals, seven of them Cr's, were then 0.77 eV off, or 0.43 without Cr on BN, which was 2.2 eV too low. Three more were stopped unfinished.", "properties": {"electron barrier": {"bar": "missed, with an error in a change of substrate of 0.63 eV, against a bar of 0.40 and 1.31 for predicting no change", "least_change_taken_as_resolved": "0.65 eV"}, "hole barrier": {"bar": "missed, with an error in a change of substrate of 0.80 eV, against a bar of 0.40 and 1.71 for predicting no change", "least_change_taken_as_resolved": "0.8 eV"}}, "failed": {"a barrier's change between two metals on one substrate": "an error of 0.44 eV, against a bar of 0.40 and 0.38 for predicting no change", "work of separation": "an error in a change of 1.04 J/m², against a bar of 0.45 and 0.54 for predicting no change"}}, "known_limit": "Against measurements of liquid metals on crystals with a gap, this method's works of separation did worse than predicting no change. They are those of ideal, clean faces, and can be many times the measured ones, above all on diamond, SiC and nitrides.", "warnings": ["Nothing tests how far the two crystals would react in time, or whether this interface could be grown. Other faces, endings or oxygen contents can give very different values."], "caution": "Some of these results are doubtful; see the notes after them.", "substrate": {"formula": "Ag3PO4", "space_group": "P-43n", "lattice_lengths_A": [5.982, 5.982, 5.982], "face": "(110)", "cells_in_the_ending": 1, "outer_planes_before_relaxing": "Ag, Ag₂O₂ at 1.0 Å, P₂O₄ at 2.1 Å (the cut goes through a plane of Ag₂, and leaves it partly filled, with Ag)", "on_the_relaxed_bare_face": "each element's outermost atom lies at a depth of 0.0 Å for Ag, 0.2 Å for O and 1.3 Å for P", "hse06_gap_eV": 1.77, "r2scan_rvv10_gap_without_spin_orbit_coupling_eV": 0.56, "spin_orbit_coupling_included": true, "bare_ionisation_energy_eV": 6.36, "bare_electron_affinity_eV": 4.59}, "film": {"formula": "NbAs2", "space_group": "C2/m", "lattice_lengths_A": [9.362, 3.405, 7.82], "face": "(001)", "cells_in_the_ending": 1, "outer_planes_before_relaxing": "Nb, As at 0.6 Å, As at 2.1 Å, Nb at 2.7 Å", "on_the_relaxed_bare_face": "each element's outermost atom lies at a depth of 0.0 Å for As and 0.1 Å for Nb", "note": "The lattice lengths are the unstrained crystal's, and the bare levels the strained film's.", "bare_work_function_eV": 3.82}, "fit": "6 cells of NbAs₂(001) on 2 of Ag₃PO₄(110), with [010] along [1-11], in 101.2 Å² and 264 atoms; the film is strained by +4.3% and +1.4% in the plane and −1.9% along its normal", "values": {"electron_barrier_eV": 0.23, "hole_barrier_eV": 1.53, "work_of_separation_J_per_m2": 2.68, "shortest_distance_across_A": 1.99, "interface_dipole_eV": -1.01}, "standard_errors": {"electron_barrier_eV": 0.2, "hole_barrier_eV": 0.2, "interface_dipole_eV": 0.2}, "definitions": {"electron_barrier_eV": "The substrate's conduction edge less the Fermi level.", "hole_barrier_eV": "The Fermi level less the substrate's valence edge.", "work_of_separation_J_per_m2": "The energy to part the interface into two relaxed slabs, with the film still strained.", "shortest_distance_across_A": "The shortest distance between an atom of the substrate and one of the film.", "interface_dipole_eV": "How far joining raises the film's levels against the substrate's, from where a common vacuum level puts them.", "standard_errors": "Rough allowances for tied endings, a field in a slab, charge in r²SCAN's bands or a semimetal's gap on the k-mesh. They aren't statistical, and leave out the method's own error."}, "search": ["the learned potential PET-MAD, with D3's dispersion, relaxed 96 placings of 3 pairs of endings, and has a work of separation of 2.63 J/m² for this one", "Ag₃PO₄ ends, before relaxing and in one cell of its face, in Ag, Ag₂O₂ at 1.0 Å, P₂O₄ at 2.1 Å (the cut goes through a plane of Ag₂, and leaves it partly filled, with Ag)", "NbAs₂ ends, before relaxing and in one cell of its face, in Nb, As at 0.6 Å, As at 2.1 Å, Nb at 2.7 Å"], "other_endings": ["in the same DFT with NbAs₂ ending in As, Nb at 1.9 Å, As at 2.5 Å, which ranks 1.40 J/m² behind: electron barrier 0.30 eV, hole barrier 1.47 eV, dipole +0.27 eV and work of separation 1.31 J/m², with a bare work function of 5.16 eV for NbAs₂ and As–O nearest across (its joined cell's furthest atom, of Ag, moved 2.20 Å; less sure, for charge in r²SCAN's own bands, a rearranged joined cell and a rearranged bare slab)"], "bonding": "shortest distance across 1.99 Å (Nb–O, the film's atom first); contacts within 1.17 times their covalent radii and 0.7 Å of both atoms' shortest: Nb–O 8.9 per nm² at 1.99–2.29 Å, As–Ag 7.9 per nm² at 2.75–3.05 Å, Nb–Ag 1.0 per nm² at 2.75 Å", "structure": {"cell_A": [[5.982, 8.46, 0.0], [-5.982, 8.46, 0.0], [0.0, 0.0, 51.2]], "symbols": "Ag O O Ag Ag P P O O O O Ag Ag O O Ag Ag O O Ag Ag P P O O O O Ag Ag O O Ag Ag O O Ag Ag P P O O O O Ag Ag O O Ag Ag O O Ag Ag P P O O O O Ag Ag O O Ag Ag O O Ag Ag P P O O O O Ag Ag O O Ag Ag O O Ag Ag P P O O O O Ag Ag O O Ag Ag O O Ag Ag P P O O O O Ag Ag O O Ag Ag O O Ag Ag P P O O O O Ag Ag O O Ag Ag O O Ag Ag P P O O O O Ag Ag O O Ag Ag O O Ag Ag P P O O O O Ag Ag O O Ag Ag O O Ag Ag P P O O O O Ag Ag O O Ag Ag O O Ag Ag P P O O O O Ag Ag O O Ag As As Nb As As Nb As As Nb As As Nb As As Nb As As Nb As As Nb As As Nb As As Nb As As Nb As As Nb As As Nb As As Nb As As Nb As As Nb As As Nb As As Nb As As Nb As As Nb As As Nb As As Nb As As Nb As As Nb As As Nb", "substrate_atoms": 192, "positions_from_the_learned_potential_A": [[-0.44, 15.32, 6.84], [-1.0, 12.97, 7.13], [-4.43, 8.36, 7.06], [-0.24, 1.02, 7.62], [-2.96, 12.0, 7.5], [-0.02, 4.26, 8.29], [-3.29, 8.44, 8.09], [3.57, 7.17, 8.07], [-2.38, 9.68, 7.84], [0.92, 3.06, 8.02], [0.85, 5.51, 8.55], [3.13, 5.5, 9.5], [-0.06, 7.22, 9.62], [-0.87, 12.44, 9.59], [-3.92, 8.59, 9.53], [-1.1, 10.44, 10.33], [-4.05, 10.66, 10.3], [-0.92, 8.46, 11.27], [2.11, 4.24, 11.25], [-0.03, 5.13, 11.54], [2.92, 7.51, 11.47], [0.0, 0.0, 12.54], [2.99, 4.23, 12.54], [-2.1, 11.43, 12.54], [3.88, 5.49, 12.54], [0.89, 7.2, 12.54], [0.89, 1.26, 12.54], [-2.99, 9.52, 13.59], [0.0, 3.17, 13.59], [-0.89, 8.46, 13.8], [2.1, 4.23, 13.8], [-1.5, 14.8, 14.65], [1.5, 6.34, 14.65], [-0.89, 12.69, 15.5], [-3.88, 8.46, 15.5], [0.0, 1.06, 15.71], [-2.99, 11.63, 15.71], [0.0, 4.23, 16.77], [-2.99, 8.46, 16.77], [3.88, 7.2, 16.77], [-2.1, 9.72, 16.77], [0.89, 2.97, 16.77], [0.89, 5.49, 16.77], [2.99, 5.29, 17.82], [0.0, 7.4, 17.82], [-0.89, 12.69, 18.03], [-3.88, 8.46, 18.03], [-1.5, 10.57, 18.88], [1.5, 2.11, 18.88], [-0.89, 8.46, 19.73], [2.1, 4.23, 19.73], [0.0, 5.29, 19.94], [2.99, 7.4, 19.94], [0.0, 0.0, 21.0], [2.99, 4.23, 21.0], [-2.1, 11.43, 21.0], [3.88, 5.49, 21.0], [0.89, 7.2, 21.0], [0.89, 1.26, 21.0], [-2.99, 9.52, 22.05], [0.0, 3.17, 22.05], [-0.89, 8.46, 22.26], [2.1, 4.23, 22.26], [-1.5, 14.8, 23.11], [1.5, 6.34, 23.11], [-0.89, 12.69, 23.96], [-3.88, 8.46, 23.96], [0.0, 1.06, 24.17], [-2.99, 11.63, 24.17], [0.0, 4.23, 25.23], [-2.99, 8.46, 25.23], [3.88, 7.2, 25.23], [-2.1, 9.72, 25.23], [0.89, 2.97, 25.23], [0.89, 5.49, 25.23], [3.0, 5.15, 26.29], [-0.0, 7.5, 26.15], [-0.85, 12.72, 26.52], [-3.97, 8.42, 26.45], [-1.42, 10.85, 27.84], [-3.98, 10.88, 26.99], [-0.94, 7.66, 28.31], [3.9, 5.52, 28.86], [1.22, 4.92, 28.43], [3.54, 7.73, 28.16], [-5.77, 8.44, 30.1], [-1.41, 13.25, 30.01], [-0.41, 12.18, 29.56], [-0.72, 14.25, 30.95], [1.36, 7.05, 29.16], [-4.82, 9.55, 30.7], [-3.69, 11.13, 29.55], [0.28, 3.92, 31.03], [-0.43, 7.88, 30.75], [-2.51, 12.52, 30.88], [2.17, 6.53, 31.22], [-0.44, 6.86, 6.84], [-1.0, 4.51, 7.13], [1.56, 8.36, 7.06], [-0.24, 9.48, 7.62], [3.03, 12.0, 7.5], [-0.02, 12.72, 8.29], [2.69, 8.44, 8.09], [-2.41, 7.17, 8.07], [3.6, 9.68, 7.84], [0.92, 11.52, 8.02], [0.85, 13.97, 8.55], [-2.85, 5.5, 9.5], [-0.06, 15.68, 9.62], [-0.87, 3.98, 9.59], [2.06, 8.59, 9.53], [-1.1, 1.98, 10.33], [1.93, 10.66, 10.3], [5.07, 8.46, 11.27], [2.11, 12.7, 11.25], [-0.03, 13.59, 11.54], [-3.06, 7.51, 11.47], [0.0, 8.46, 12.54], [2.99, 12.69, 12.54], [-2.1, 2.97, 12.54], [-2.1, 5.49, 12.54], [0.89, 15.66, 12.54], [0.89, 9.72, 12.54], [2.99, 9.52, 13.59], [-0.0, 11.63, 13.59], [5.09, 8.46, 13.8], [2.1, 12.69, 13.8], [-1.5, 6.34, 14.65], [1.5, 14.8, 14.65], [-0.89, 4.23, 15.5], [2.1, 8.46, 15.5], [0.0, 9.52, 15.71], [2.99, 11.63, 15.71], [0.0, 12.69, 16.77], [2.99, 8.46, 16.77], [-2.1, 7.2, 16.77], [3.88, 9.72, 16.77], [0.89, 11.43, 16.77], [0.89, 13.95, 16.77], [-2.99, 5.29, 17.82], [-0.0, 15.86, 17.82], [-0.89, 4.23, 18.03], [2.1, 8.46, 18.03], [4.49, 10.57, 18.88], [1.5, 10.57, 18.88], [5.09, 8.46, 19.73], [2.1, 12.69, 19.73], [0.0, 13.75, 19.94], [-2.99, 7.4, 19.94], [0.0, 8.46, 21.0], [2.99, 12.69, 21.0], [3.88, 11.43, 21.0], [-2.1, 5.49, 21.0], [0.89, 15.66, 21.0], [0.89, 9.72, 21.0], [2.99, 9.52, 22.05], [-0.0, 11.63, 22.05], [5.09, 8.46, 22.26], [2.1, 12.69, 22.26], [-1.5, 6.34, 23.11], [1.5, 14.8, 23.11], [-0.89, 4.23, 23.96], [2.1, 8.46, 23.96], [0.0, 9.52, 24.17], [2.99, 11.63, 24.17], [0.0, 12.69, 25.23], [2.99, 8.46, 25.23], [-2.1, 7.2, 25.23], [3.88, 9.72, 25.23], [0.89, 11.43, 25.23], [0.89, 13.95, 25.23], [-2.97, 5.15, 26.34], [-0.09, 16.11, 26.21], [-0.9, 4.23, 26.48], [2.11, 8.43, 26.5], [-0.37, 2.79, 28.41], [1.39, 10.65, 27.33], [5.28, 8.92, 28.99], [2.41, 13.1, 28.83], [0.52, 14.13, 28.03], [-2.95, 8.64, 28.53], [0.16, 8.03, 29.3], [-2.88, 4.16, 30.07], [3.72, 11.23, 29.86], [-1.78, 5.17, 30.62], [-4.85, 7.31, 29.65], [0.7, 9.47, 29.18], [2.81, 9.34, 30.64], [-0.33, 10.61, 31.2], [5.34, 8.28, 31.44], [2.22, 12.58, 31.41], [-2.88, 7.66, 31.16], [2.19, 8.57, 44.36], [2.58, 6.18, 43.94], [2.93, 8.04, 41.9], [-0.78, 14.89, 41.44], [2.28, 6.38, 39.86], [1.57, 9.0, 39.34], [-1.15, 15.17, 37.5], [2.82, 8.12, 37.13], [1.1, 7.25, 35.27], [3.36, 5.66, 34.8], [2.5, 8.38, 33.13], [-1.19, 15.08, 32.74], [-0.8, 12.8, 44.36], [-0.42, 10.41, 43.94], [-0.06, 12.27, 41.9], [2.21, 10.66, 41.44], [-0.71, 10.61, 39.86], [-1.43, 13.23, 39.34], [1.84, 10.94, 37.5], [-0.18, 12.34, 37.14], [-1.92, 11.44, 35.29], [0.36, 9.87, 34.75], [-0.48, 12.52, 33.36], [1.88, 11.05, 32.86], [0.2, 5.75, 44.36], [0.58, 3.36, 43.94], [0.93, 5.22, 41.9], [-2.77, 12.07, 41.44], [0.29, 3.56, 39.86], [-0.43, 6.18, 39.34], [-3.15, 12.35, 37.5], [0.82, 5.32, 37.12], [-0.9, 4.43, 35.28], [1.35, 2.81, 34.73], [0.46, 5.57, 33.15], [2.8, 4.05, 32.82], [-2.79, 9.98, 44.36], [-2.41, 7.59, 43.94], [-2.06, 9.45, 41.9], [0.22, 7.84, 41.44], [-2.7, 7.79, 39.86], [-3.42, 10.41, 39.34], [-0.16, 8.12, 37.5], [-2.17, 9.52, 37.13], [-3.89, 8.66, 35.26], [-1.66, 7.05, 34.69], [-2.52, 9.85, 33.07], [-0.26, 8.19, 32.77], [-1.8, 2.93, 44.36], [4.57, 9.0, 43.94], [-1.06, 2.4, 41.9], [-4.77, 9.25, 41.44], [4.28, 9.2, 39.86], [3.56, 11.82, 39.34], [-5.14, 9.53, 37.5], [-1.16, 2.5, 37.13], [3.11, 10.04, 35.3], [5.37, 8.43, 34.75], [-1.41, 2.67, 33.25], [-5.2, 9.55, 32.75], [-4.79, 7.16, 44.36], [1.58, 13.23, 43.94], [-4.05, 6.63, 41.9], [-1.78, 5.02, 41.44], [1.29, 13.43, 39.86], [0.57, 16.05, 39.34], [-2.15, 5.3, 37.5], [-4.15, 6.73, 37.13], [0.1, 14.28, 35.31], [2.38, 12.69, 34.81], [-4.41, 6.89, 33.26], [-2.22, 5.23, 32.72]], "relaxed_positions_A": [[-0.44, 15.32, 6.84], [-1.0, 12.97, 7.13], [-4.43, 8.36, 7.06], [-0.24, 1.02, 7.62], [-2.96, 12.0, 7.5], [-0.02, 4.26, 8.29], [-3.29, 8.44, 8.09], [3.57, 7.17, 8.07], [-2.38, 9.68, 7.84], [0.92, 3.06, 8.02], [0.85, 5.51, 8.55], [3.13, 5.5, 9.5], [-0.06, 7.22, 9.62], [-0.87, 12.44, 9.59], [-3.92, 8.59, 9.53], [-1.1, 10.44, 10.33], [-4.05, 10.66, 10.3], [-0.92, 8.46, 11.27], [2.11, 4.24, 11.25], [-0.03, 5.13, 11.54], [2.92, 7.51, 11.47], [0.0, 0.0, 12.54], [2.99, 4.23, 12.54], [-2.1, 11.43, 12.54], [3.88, 5.49, 12.54], [0.89, 7.2, 12.54], [0.89, 1.26, 12.54], [-2.99, 9.52, 13.59], [0.0, 3.17, 13.59], [-0.89, 8.46, 13.8], [2.1, 4.23, 13.8], [-1.5, 14.8, 14.65], [1.5, 6.34, 14.65], [-0.89, 12.69, 15.5], [-3.88, 8.46, 15.5], [0.0, 1.06, 15.71], [-2.99, 11.63, 15.71], [0.0, 4.23, 16.77], [-2.99, 8.46, 16.77], [3.88, 7.2, 16.77], [-2.1, 9.72, 16.77], [0.89, 2.97, 16.77], [0.89, 5.49, 16.77], [2.99, 5.29, 17.82], [0.0, 7.4, 17.82], [-0.89, 12.69, 18.03], [-3.88, 8.46, 18.03], [-1.5, 10.57, 18.88], [1.5, 2.11, 18.88], [-0.89, 8.46, 19.73], [2.1, 4.23, 19.73], [0.0, 5.29, 19.94], [2.99, 7.4, 19.94], [0.0, 0.0, 21.0], [2.99, 4.23, 21.0], [-2.1, 11.43, 21.0], [3.88, 5.49, 21.0], [0.89, 7.2, 21.0], [0.89, 1.26, 21.0], [-2.99, 9.52, 22.05], [0.0, 3.17, 22.05], [-0.89, 8.46, 22.26], [2.1, 4.23, 22.26], [-1.5, 14.8, 23.11], [1.5, 6.34, 23.11], [-0.89, 12.69, 23.96], [-3.88, 8.46, 23.96], [0.0, 1.06, 24.17], [-2.99, 11.63, 24.17], [0.0, 4.23, 25.23], [-2.99, 8.46, 25.23], [3.88, 7.2, 25.23], [-2.1, 9.72, 25.23], [0.89, 2.97, 25.23], [0.89, 5.49, 25.23], [2.99, 5.16, 26.25], [0.01, 7.52, 26.17], [-0.87, 12.73, 26.51], [-3.96, 8.44, 26.45], [-1.31, 10.81, 27.91], [-3.91, 10.94, 27.05], [-0.9, 7.37, 28.35], [3.9, 5.45, 29.0], [1.62, 4.83, 28.69], [3.61, 7.65, 28.08], [-6.21, 8.59, 29.95], [-1.22, 13.19, 30.02], [-0.14, 12.31, 29.42], [-0.57, 14.21, 31.0], [1.5, 7.09, 29.09], [-4.8, 9.04, 30.5], [-3.65, 10.88, 29.69], [0.39, 3.75, 31.09], [-0.25, 7.75, 30.73], [-2.13, 12.23, 30.89], [2.26, 6.38, 31.15], [-0.44, 6.86, 6.84], [-1.0, 4.51, 7.13], [1.56, 8.36, 7.06], [-0.24, 9.48, 7.62], [3.03, 12.0, 7.5], [-0.02, 12.72, 8.29], [2.69, 8.44, 8.09], [-2.41, 7.17, 8.07], [3.6, 9.68, 7.84], [0.92, 11.52, 8.02], [0.85, 13.97, 8.55], [-2.85, 5.5, 9.5], [-0.06, 15.68, 9.62], [-0.87, 3.98, 9.59], [2.06, 8.59, 9.53], [-1.1, 1.98, 10.33], [1.93, 10.66, 10.3], [5.07, 8.46, 11.27], [2.11, 12.7, 11.25], [-0.03, 13.59, 11.54], [-3.06, 7.51, 11.47], [0.0, 8.46, 12.54], [2.99, 12.69, 12.54], [-2.1, 2.97, 12.54], [-2.1, 5.49, 12.54], [0.89, 15.66, 12.54], [0.89, 9.72, 12.54], [2.99, 9.52, 13.59], [0.0, 11.63, 13.59], [5.09, 8.46, 13.8], [2.1, 12.69, 13.8], [-1.5, 6.34, 14.65], [1.5, 14.8, 14.65], [-0.89, 4.23, 15.5], [2.1, 8.46, 15.5], [0.0, 9.52, 15.71], [2.99, 11.63, 15.71], [0.0, 12.69, 16.77], [2.99, 8.46, 16.77], [-2.1, 7.2, 16.77], [3.88, 9.72, 16.77], [0.89, 11.43, 16.77], [0.89, 13.95, 16.77], [-2.99, 5.29, 17.82], [0.0, 15.86, 17.82], [-0.89, 4.23, 18.03], [2.1, 8.46, 18.03], [4.49, 10.57, 18.88], [1.5, 10.57, 18.88], [5.09, 8.46, 19.73], [2.1, 12.69, 19.73], [0.0, 13.75, 19.94], [-2.99, 7.4, 19.94], [0.0, 8.46, 21.0], [2.99, 12.69, 21.0], [3.88, 11.43, 21.0], [-2.1, 5.49, 21.0], [0.89, 15.66, 21.0], [0.89, 9.72, 21.0], [2.99, 9.52, 22.05], [0.0, 11.63, 22.05], [5.09, 8.46, 22.26], [2.1, 12.69, 22.26], [-1.5, 6.34, 23.11], [1.5, 14.8, 23.11], [-0.89, 4.23, 23.96], [2.1, 8.46, 23.96], [0.0, 9.52, 24.17], [2.99, 11.63, 24.17], [0.0, 12.69, 25.23], [2.99, 8.46, 25.23], [-2.1, 7.2, 25.23], [3.88, 9.72, 25.23], [0.89, 11.43, 25.23], [0.89, 13.95, 25.23], [-2.95, 5.17, 26.19], [-0.08, 16.09, 26.24], [-0.93, 4.23, 26.47], [2.11, 8.48, 26.5], [-0.38, 3.1, 28.38], [1.89, 10.92, 27.3], [4.86, 9.71, 29.42], [2.4, 14.29, 29.43], [0.79, 13.91, 27.87], [-2.81, 8.56, 28.43], [0.22, 7.93, 29.22], [-3.03, 4.56, 30.05], [2.97, 11.8, 29.16], [-1.63, 4.92, 30.67], [-6.07, 7.5, 28.94], [0.53, 9.42, 28.98], [2.71, 9.68, 30.44], [-0.22, 10.53, 31.06], [5.14, 8.3, 31.4], [2.21, 12.7, 31.44], [-2.89, 7.57, 31.09], [2.17, 8.54, 44.36], [2.56, 6.16, 43.94], [2.91, 8.02, 41.9], [-0.8, 14.87, 41.44], [2.27, 6.36, 39.86], [1.55, 8.98, 39.33], [-1.17, 15.15, 37.5], [2.75, 8.13, 37.1], [1.04, 7.23, 35.24], [3.34, 5.62, 34.75], [2.41, 8.45, 32.94], [-1.23, 15.09, 32.66], [-0.82, 12.77, 44.36], [-0.43, 10.39, 43.94], [-0.08, 12.25, 41.9], [2.19, 10.64, 41.44], [-0.73, 10.59, 39.86], [-1.44, 13.21, 39.33], [1.82, 10.92, 37.5], [-0.25, 12.35, 37.13], [-1.96, 11.46, 35.25], [0.36, 9.84, 34.71], [-0.48, 12.5, 33.37], [1.85, 11.08, 32.78], [0.18, 5.72, 44.36], [0.56, 3.34, 43.94], [0.91, 5.2, 41.9], [-2.79, 12.05, 41.44], [0.27, 3.54, 39.86], [-0.45, 6.16, 39.33], [-3.17, 12.33, 37.5], [0.76, 5.33, 37.11], [-0.95, 4.4, 35.25], [1.34, 2.76, 34.6], [0.48, 5.54, 33.19], [2.84, 4.02, 32.67], [-2.81, 9.95, 44.36], [-2.43, 7.57, 43.94], [-2.08, 9.43, 41.9], [0.2, 7.82, 41.44], [-2.72, 7.77, 39.86], [-3.44, 10.39, 39.33], [-0.18, 8.1, 37.5], [-2.24, 9.54, 37.1], [-3.95, 8.65, 35.21], [-1.66, 7.0, 34.69], [-2.54, 9.75, 32.99], [-0.31, 8.18, 32.68], [-1.82, 2.9, 44.36], [4.55, 8.98, 43.94], [-1.08, 2.38, 41.9], [-4.79, 9.23, 41.44], [4.26, 9.18, 39.86], [3.54, 11.8, 39.33], [-5.16, 9.51, 37.5], [-1.23, 2.49, 37.13], [3.08, 10.06, 35.24], [5.37, 8.41, 34.71], [-1.42, 2.61, 33.23], [-5.21, 9.4, 32.59], [-4.81, 7.13, 44.36], [1.56, 13.21, 43.94], [-4.07, 6.61, 41.9], [-1.8, 5.0, 41.44], [1.27, 13.41, 39.86], [0.55, 16.03, 39.33], [-2.17, 5.28, 37.5], [-4.21, 6.75, 37.12], [0.06, 14.27, 35.28], [2.38, 12.67, 34.82], [-4.4, 6.85, 33.26], [-2.2, 5.18, 32.71]], "largest_force_eV_per_A": 0.039}, "notes_on_the_results": {"warnings": ["Ag₃PO₄'s bare levels, and so the dipole, are those of its partly filled plane, and may be far from a real surface's. So may the line-up, where the crystals hardly bond.", "The Fermi level has reached r²SCAN's own conduction band, whose carriers hold it back, so the barriers are less sure. The edges are read just behind the relaxed atoms.", "NbAs₂ has few states at its Fermi level, which its faces, strain or doping can therefore move, and it's calculated without spin–orbit coupling.", "The joined cell has rearranged, moving an atom of O in Ag₃PO₄ by 2.3 Å, and another search could end elsewhere.", "The crystals have begun to react or mix, and the values include that. These atoms have lost at least half of their shortest bonds to their own crystal, and are bonded to the other: 1 Ag of Ag₃PO₄ (from O to As).", "Alone, the slab of Ag₃PO₄ has rearranged, moving an atom of Ag by 1.4 Å. Its bare levels are that slab's, and the work is measured against it."]}, "run_times": ["structure search with the learned potential PET-MAD and D3 (264 atoms): 1,331 s on 16 vCPUs (AMD EPYC).", "r²SCAN+rVV10 potentials and edges of a bulk crystal in our DFT code (16 atoms): 12 s on 16 vCPUs (Intel Xeon).", "HSE06 band edges of a bulk crystal in our DFT code (16 atoms): 15 s on 16 vCPUs (AMD EPYC).", "r²SCAN+rVV10 relaxation of a slab in our DFT code, 5 runs (72 to 264 atoms): 94 to 3,754 s each on 16 vCPUs (Intel Xeon).", "r²SCAN+rVV10 single point of a slab in our DFT code, 3 runs (192 to 264 atoms): 223 to 706 s each on 60 vCPUs (AMD EPYC, Intel Xeon).", "r²SCAN+rVV10 single point of a slab in our DFT code, 2 runs (72 atoms): 99 to 193 s each on 16 vCPUs (Intel Xeon)."]}